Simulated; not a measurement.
{"formula": "La4Ga2Si5", "space_group": "P2/m", "property": "Bader charges", "method": {"name": "r²SCAN, with Bader's analysis of the density", "program": "our DFT code", "known_error": "In our tests on over 100 crystals, our DFT code's and VASP's mean charges of an element differed by 0.01 e in the median, and by about 0.3 e at most, in perchlorates, where our DFT code's match a calculation with all the electrons."}, "notes": ["Sites are numbered by element in the order of the structure's list, and are given only where an element's atoms differ by 0.05 e or more.", "A Bader charge is not an oxidation state: in a salt it's usually smaller, and in an alloy it also counts how the atoms share the space.", "Our own script averages the atoms' charges, and gives any maximum of the density on a bond between two like atoms of a non-metal or metalloid to those atoms.", "Electrons between the atoms, as in an electride, count as an atom's unless the density has a maximum there."], "structure": {"cell": {"a": 7.086, "b": 4.51, "c": 8.089, "beta": 87.83}, "sites": [["La", "2m", 0.2413, 0, 0.6311], ["La", "2m", 0.2621, 0, 0.1307], ["Ga", "2n", 0.4139, 0.5, 0.3731], ["Si", "1b", 0, 0.5, 0], ["Si", "2n", 0.0699, 0.5, 0.3618], ["Si", "2n", 0.396, 0.5, 0.8864]], "relaxed_in": "r²SCAN", "starting_structure": "a guess, made by putting other elements into a known structure and scaling its cell"}, "values": {"mean_charges_e": {"La": 1.4, "Ga": -0.62, "Si": -0.87}, "charges_of_unlike_sites_e": {"Si1": -0.7, "Si2": -0.91, "Si3": -0.92}, "mean_basin_volumes_Å3": {"La": 23.4, "Ga": 21.2, "Si": 24.5}}, "ground_state": {"method": "r²SCAN", "program": "our DFT code", "energy_above_hull_meV_per_atom": 87, "magnetic_order": "none"}, "run_times": {"this_property": ["Our DFT code, r²SCAN single point with Bader charges (11 atoms, 336 k-points): 14 s on 16 vCPUs (AMD EPYC)."]}}